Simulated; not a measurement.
{"material": "Pm-3m FeCo(110) on Fm-3m CeO₂(110)", "family": "metals on semiconductors and insulators", "design": {"substrate": "CeO2", "film": "FeCo", "fit": 1}, "method": "Our DFT code. r²SCAN+rVV10 with PAW at 480 eV and a dipole correction, on two stoichiometric slabs that meet at one interface, in vacuum. A metal's slab is about 12 Å thick, and another's about 18 to 22 Å, or less in the densest crystals. The learned potential PET-MAD, with D3, thins the strained film, relaxes each slab's far face, and searches the placings of a few stored endings. It moves a magnetic metal, and some other magnets, only as a whole, and those thin as a usual metal does. For up to three pairs of endings, DFT then relaxes up to 6 Å on each side of the interface, with the rest of the film rigid, and the same atoms of each slab alone. The values are those of the pair with the highest work of separation less the cost of its two cuts, which is the potential's less what the bare slabs gain in DFT. Band edges are the unstrained bulk crystals' in HSE06, plus spin–orbit shifts from r²SCAN in VASP where an element is as heavy as Cu (in a magnet, only with Se, Br, Te or I). They are lined up by the atoms' potentials in each slab's middle, and followed to the interface along any field there. Where a metal's carriers enter r²SCAN's own bands, they are read just behind the relaxed atoms. The crystals were relaxed once beforehand in VASP's r²SCAN+rVV10, and PET-MAD ranked their faces.", "check_against_measurements": {"summary": "The barriers were compared with published measurements on 249 pairs, whatever face was measured and with a pair's two barriers related by its measured gap, and were 0.45 eV off for electrons and 0.53 for holes (root mean square), with the largest misses on wide gaps. Their differences between two substrates under one metal beat predicting none, though for electrons only narrowly without the gaps of over 5 eV, but those between two metals on one substrate didn't: they were 0.44 eV off against 0.38, though 70% of those measured at 0.2 eV or more had the right sign. The works were compared with those of 62 pairs, mostly from liquid drops on ceramics or glass and then raised by 28% (the median by which the solid metals' calculated surface energies exceed their liquids' measured surface tensions), and were 0.76 J/m² too high on average, most of all on nitrides, SiC and diamond, and their differences were worse than predicting none (1.04 against 0.54 J/m²). The dipole is unchecked. Where two metals' barriers were calculated to differ by 0.65 eV or more, the measured difference was typically a third of that, so a ranking of metals is the calculation's, and may not hold in real contacts. The 25 electron barriers that were calculated at 0.6 eV or less, with 1.5 eV or more for holes, were 0.5 eV too low on average. About a fifth of the library was added after this comparison: most of its magnets, ordered alloys and semimetals, every crystal of over 24 atoms, and those with Pr, Nd or a noble gas. Eleven electron barriers with those metals, seven of them Cr's, were then 0.77 eV off, or 0.43 without Cr on BN, which was 2.2 eV too low. Three more were stopped unfinished.", "properties": {"electron barrier": {"bar": "missed, with an error in a change of substrate of 0.63 eV, against a bar of 0.40 and 1.31 for predicting no change", "least_change_taken_as_resolved": "0.65 eV"}, "hole barrier": {"bar": "missed, with an error in a change of substrate of 0.80 eV, against a bar of 0.40 and 1.71 for predicting no change", "least_change_taken_as_resolved": "0.8 eV"}}, "failed": {"a barrier's change between two metals on one substrate": "an error of 0.44 eV, against a bar of 0.40 and 0.38 for predicting no change", "work of separation": "an error in a change of 1.04 J/m², against a bar of 0.45 and 0.54 for predicting no change"}}, "known_limit": "Against measurements of liquid metals on crystals with a gap, this method's works of separation did worse than predicting no change. They are those of ideal, clean faces, and can be many times the measured ones, above all on diamond, SiC and nitrides.", "no_result": "The electrons did not reach self-consistency.", "run_times": ["structure search with the learned potential PET-MAD and D3 (54 atoms): 131 s on 16 vCPUs (AMD EPYC).", "r²SCAN+rVV10 potentials and edges of a bulk crystal in our DFT code (3 atoms): 14 s on 16 vCPUs (AMD EPYC).", "HSE06 band edges of a bulk crystal in our DFT code (3 atoms): 74 s on 16 vCPUs (AMD EPYC).", "r²SCAN+rVV10 relaxation of a slab in our DFT code (24 atoms): 79 s on 16 vCPUs (AMD EPYC).", "r²SCAN+rVV10 relaxation of a slab in our DFT code (30 atoms): 128 s on 16 vCPUs (AMD EPYC)."]}